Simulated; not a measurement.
{"formula": "Sc4Pd3Ag", "space_group": "P4/mmm", "property": "orbital make-up of the electronic states", "method": {"name": "r²SCAN, with Löwdin's projections of the states", "program": "our DFT code", "known_error": "In our tests on 61 crystals, our DFT code and VASP agreed within 0.05 eV on a centre and 1 point on a share nine times in ten, but another choice of orbitals often changes a share by 10 to 60% of itself, and typically moves a centre by 0.1 eV, or by 0.3 for an early metal's d and 0.7 for a metal's p."}, "notes": ["Our DFT code projects the states on free atoms' orbitals, made orthogonal by Löwdin's method, and our own script averages over energy, so counts and shares are approximate.", "A shell's centre is the mean energy of the middle 80% of its filled states, over all its element's atoms, and its marks are the means around their 10% and 90% points. Its count includes its share of the bonds, so a formally empty shell has one too.", "Energies are from the Fermi level, and states are counted down to −12 eV, or −17 for Sc 3d. A shell may have gaps between its marks, so its centre is a mean and needn't be a level. Weight in a distant band can pull a mark far out, and the centre too.", "Densities of states are of both spins, and are converged to about 5%, except beside narrow peaks and in dips. Those at the Fermi level are averaged over about 0.1 eV, so beside a steep edge they take in its tail.", "The rest of the states lies in shells that aren't named, such as most elements' outer s, or in no orbital, as between the atoms. Most metals' empty p shells aren't projected on, so their neighbours' counts and shares take in part of that weight.", "The d shell of Sc is wide enough to take in part of the neighbours' states, so its weight in the filled states and at the Fermi level can be too high."], "structure": {"cell": {"a": 3.331, "c": 13.24}, "sites": [["Sc", "2g", 0, 0, 0.1219], ["Sc", "2g", 0, 0, 0.3657], ["Pd", "1c", 0.5, 0.5, 0], ["Pd", "2h", 0.5, 0.5, 0.2436], ["Ag", "1d", 0.5, 0.5, 0.5]], "relaxed_in": "r²SCAN", "starting_structure": "a guess, made by putting other elements into another crystal's structure, and relaxing or resizing it with learned potentials"}, "values": {"filled_shells": {"Sc 3d": {"electrons_per_atom": 1.8, "centre_eV": -2.26, "lower_mark_eV": -4.7, "upper_mark_eV": -0.3}, "Pd 4d": {"electrons_per_atom": 9.3, "centre_eV": -3.74, "lower_mark_eV": -4.6, "upper_mark_eV": -2.6}, "Ag 4d": {"electrons_per_atom": 9.7, "centre_eV": -5.36, "lower_mark_eV": -5.8, "upper_mark_eV": -4.5}}, "states_at_the_fermi_level_per_eV_per_atom": 0.6, "mean_states_per_eV_per_atom_in_ranges_from_the_fermi_level": {"−1.5 to 0 eV": 0.51, "−0.3 to 0 eV": 0.59, "0 to 0.3 eV": 0.7, "0 to 1.5 eV": 1.15}, "shares_at_the_fermi_level_percent": {"Sc 3d": 58, "Pd 4d": 10, "Ag 4d": 1, "the rest": 30}, "states_at_the_fermi_level_per_eV_per_atom_of_its_element": {"Sc 3d": 0.7, "Pd 4d": 0.17, "Ag 4d": 0.058}}, "ground_state": {"method": "r²SCAN", "program": "our DFT code", "energy_above_hull_meV_per_atom": 0, "magnetic_order": "none"}, "notes_on_the_results": {"notes": ["Within 1.5 eV of the Fermi level the density of states, per eV and atom and averaged over about 0.1 eV, is highest (1.80) at +0.95 eV. Within 1.5 eV of the Fermi level it is lowest (0.34) at the lower end of that range."]}, "run_times": {"this_property": ["Our DFT code, r²SCAN single point with density of states (8 atoms, 363 k-points, 2,000-point k-mesh for the density of states): 12 s on 16 vCPUs (AMD EPYC)."]}}